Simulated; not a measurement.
{"material": "Pm-3m AuZn(110) on Cc Cu₂SnS₃(010)", "family": "metals on semiconductors and insulators", "design": {"substrate": "Cu2SnS3", "film": "AuZn", "fit": 1}, "method": "One abrupt interface between two stoichiometric slabs in vacuum, at 0 K, with the film strained to the substrate. Indices are on the axes of each space group's standard setting. Each crystal was relaxed beforehand in r²SCAN+rVV10 in VASP. The learned potential PET-MAD ranked its faces and endings, and with D3 chose the arrangement, and but for magnetic metals and some other magnets set the film's thinning and inner displacements and each slab's far face, which DFT holds as they are. r²SCAN+rVV10 in our DFT code (PAW, 480 eV, dipole correction) relaxed up to 6 Å on each side of the interface, and the same atoms of each slab alone, for up to three pairs of endings. The values are those of the pair with the highest work of separation less the cost of its two cuts, which is the potential's less what the bare slabs gain in DFT. Band edges are those of the unstrained bulk crystals in HSE06, plus any spin–orbit shift from r²SCAN in VASP, lined up by the atoms' potentials in each slab's middle, and followed to the interface along any field there.", "check_against_measurements": {"summary": "The barriers were compared with published measurements on 249 pairs, whatever face was measured and with a pair's two barriers related by its measured gap, and were 0.45 eV off for electrons and 0.53 for holes (root mean square), with the largest misses on wide gaps. Their differences between two substrates under one metal beat predicting none, though for electrons only narrowly without the gaps of over 5 eV, but those between two metals on one substrate didn't: they were 0.44 eV off against 0.38, though 70% of those measured at 0.2 eV or more had the right sign. The works were compared with those of 62 pairs, mostly from liquid drops on ceramics or glass and then raised by 28% (the median by which the solid metals' calculated surface energies exceed their liquids' measured surface tensions), and were 0.76 J/m² too high on average, most of all on nitrides, SiC and diamond, and their differences were worse than predicting none (1.04 against 0.54 J/m²). The dipole is unchecked. Where two metals' barriers were calculated to differ by 0.65 eV or more, the measured difference was typically a third of that, so a ranking of metals is the calculation's, and may not hold in real contacts. The 25 electron barriers that were calculated at 0.6 eV or less, with 1.5 eV or more for holes, were 0.5 eV too low on average. About a fifth of the library was added after this comparison: most of its magnets, ordered alloys and semimetals, every crystal of over 24 atoms, and those with Pr, Nd or a noble gas. Eleven electron barriers with those metals, seven of them Cr's, were then 0.77 eV off, or 0.43 without Cr on BN, which was 2.2 eV too low. Three more were stopped unfinished.", "properties": {"electron barrier": {"bar": "missed, with an error in a change of substrate of 0.63 eV, against a bar of 0.40 and 1.31 for predicting no change", "least_change_taken_as_resolved": "0.65 eV"}, "hole barrier": {"bar": "missed, with an error in a change of substrate of 0.80 eV, against a bar of 0.40 and 1.71 for predicting no change", "least_change_taken_as_resolved": "0.8 eV"}}, "failed": {"a barrier's change between two metals on one substrate": "an error of 0.44 eV, against a bar of 0.40 and 0.38 for predicting no change", "work of separation": "an error in a change of 1.04 J/m², against a bar of 0.45 and 0.54 for predicting no change"}}, "warnings": ["Nothing tests whether the two crystals would react, or whether this interface could be grown. Other faces, endings or oxygen contents can give very different values."], "caution": "Some of these results are doubtful; see the notes after them.", "substrate": {"formula": "Cu2SnS3", "space_group": "Cc", "lattice_lengths_A": [6.613, 11.466, 6.634], "face": "(010)", "cells_in_the_ending": 1, "outer_planes_before_relaxing": "CuSnS₂, Cu₂S₂ at 1.9 Å", "hse06_gap_eV": 0.6, "r2scan_rvv10_gap_without_spin_orbit_coupling_eV": 0.04, "spin_orbit_coupling_included": true, "bare_ionisation_energy_eV": 5.6, "bare_electron_affinity_eV": 5.0}, "film": {"formula": "AuZn", "space_group": "Pm-3m", "lattice_lengths_A": [3.14, 3.14, 3.14], "face": "(110)", "cells_in_the_ending": 1, "outer_planes_before_relaxing": "AuZn, AuZn at 2.2 Å", "note": "The lattice lengths are the unstrained crystal's, and the bare levels the strained film's.", "bare_work_function_eV": 4.91}, "fit": "6 cells of AuZn(110) on 2 of Cu₂SnS₃(010), with [1-12] along [101], in 82.7 Å² and 168 atoms; the film is strained by −0.4% and −0.8% in the plane and +0.9% along its normal", "values": {"electron_barrier_eV": 0.03, "hole_barrier_eV": 0.57, "work_of_separation_J_per_m2": 1.27, "shortest_distance_across_A": 2.31, "interface_dipole_eV": -0.12}, "standard_errors": {"electron_barrier_eV": 0.2, "hole_barrier_eV": 0.2, "interface_dipole_eV": 0.2}, "definitions": {"electron_barrier_eV": "The substrate's conduction edge less the Fermi level.", "hole_barrier_eV": "The Fermi level less the substrate's valence edge.", "work_of_separation_J_per_m2": "The energy to part the interface into two relaxed slabs, with the film still strained.", "shortest_distance_across_A": "The shortest distance between an atom of the substrate and one of the film.", "interface_dipole_eV": "How far joining raises the film's levels against the substrate's, from where a common vacuum level puts them.", "standard_errors": "Rough allowances for tied endings, a field in a slab, charge in r²SCAN's bands or a semimetal's gap on the k-mesh. They aren't statistical, and leave out the method's own error."}, "search": ["the learned potential PET-MAD, with D3's dispersion, relaxed 32 placings of 2 pairs of endings, and has a work of separation of 1.31 J/m² for this one", "Cu₂SnS₃ ends, before relaxing and in one cell of its face, in CuSnS₂, Cu₂S₂ at 1.9 Å", "AuZn ends, before relaxing and in one cell of its face, in AuZn, AuZn at 2.2 Å"], "other_endings": ["in the same DFT with Cu₂SnS₃ ending in CuS, CuSnS₂ at 2.0 Å, which ranks 0.47 J/m² behind: electron barrier −0.22 eV, hole barrier 0.82 eV, dipole −0.07 eV and work of separation 0.82 J/m² (its joined cell's furthest atom, of Au, moved 1.31 Å; less sure, for charge in r²SCAN's own bands, a negative barrier and a rearranged joined cell)"], "bonding": "shortest distance across 2.31 Å (Zn–S, the film's atom first); contacts within 1.17 times their covalent radii and 0.7 Å of both atoms' shortest: Zn–S 4.8 per nm² at 2.31–2.38 Å, Zn–Cu 2.4 per nm² at 2.53–2.59 Å, Zn–Sn 1.2 per nm² at 2.64 Å, Au–Sn 3.6 per nm² at 2.68–3.19 Å, Au–Cu 4.8 per nm² at 2.71–2.84 Å", "structure": {"cell_A": [[-4.388, 6.25, 0.0], [-8.837, -6.25, 0.0], [0.0, 0.0, 48.0]], "symbols": "Cu S S Sn S Cu Cu S Sn S S Cu Cu S S Sn S Cu Cu S Sn S S Cu Cu S S Sn S Cu Cu S Sn S S Cu Cu S S Sn S Cu Cu S Sn S S Cu Cu S S Sn S Cu Cu S Sn S S Cu Cu S S Sn S Cu Cu S Sn S S Cu Cu S S Sn S Cu Cu S Sn S S Cu Cu S S Sn S Cu Cu S Sn S S Cu Au Zn Au Zn Au Zn Au Zn Au Zn Au Zn Au Zn Au Zn Au Zn Au Zn Au Zn Au Zn Au Zn Au Zn Au Zn Au Zn Au Zn Au Zn Au Zn Au Zn Au Zn Au Zn Au Zn Au Zn Au Zn Au Zn Au Zn Au Zn Au Zn Au Zn Au Zn Au Zn Au Zn Au Zn Au Zn Au Zn", "substrate_atoms": 96, "positions_from_the_learned_potential_A": [[-8.49, -5.97, 7.39], [-8.68, -3.86, 6.71], [-10.97, -0.59, 6.65], [-10.73, -2.85, 7.33], [-7.78, -0.8, 8.62], [-5.5, 3.14, 8.66], [-3.36, -0.04, 8.65], [-3.37, 2.29, 8.85], [-13.15, -0.06, 10.54], [-8.86, -3.8, 10.58], [-10.86, -0.77, 10.64], [-11.06, -3.06, 10.63], [-3.33, 0.07, 12.54], [-3.13, 2.35, 12.58], [-7.75, -0.66, 12.64], [-5.42, 3.09, 12.67], [-11.05, -0.79, 14.34], [-10.98, -3.07, 14.46], [-6.56, 0.06, 14.48], [-8.86, -3.91, 14.6], [-9.84, -0.04, 16.27], [-3.33, 2.46, 16.3], [-7.55, -0.77, 16.36], [-7.75, -3.05, 16.4], [-8.86, -6.18, 18.27], [-8.66, -3.9, 18.31], [-11.05, -0.66, 18.37], [-10.95, -3.16, 18.41], [-7.75, -0.79, 20.07], [-5.45, 3.18, 20.19], [-3.25, 0.06, 20.22], [-3.33, 2.34, 20.33], [-13.14, -0.04, 22.0], [-8.86, -3.79, 22.03], [-10.85, -0.77, 22.1], [-11.05, -3.05, 22.13], [-3.34, 0.06, 24.01], [-3.16, 2.32, 23.98], [-7.79, -0.67, 24.04], [-5.43, 3.1, 24.17], [-11.11, -0.82, 25.69], [-10.94, -3.07, 25.78], [-6.51, 0.11, 25.78], [-8.85, -3.86, 26.19], [-10.23, -0.17, 27.85], [-3.28, 2.42, 27.57], [-7.72, -0.6, 27.57], [-7.63, -2.85, 27.99], [-6.26, 0.28, 7.39], [-6.45, 2.39, 6.71], [-4.36, -0.59, 6.65], [-4.12, -2.85, 7.33], [-1.16, -0.8, 8.62], [-7.73, -3.11, 8.66], [-9.97, -0.04, 8.65], [-9.98, 2.29, 8.85], [-6.54, -0.06, 10.54], [-6.63, 2.45, 10.58], [-4.25, -0.77, 10.64], [-4.45, -3.06, 10.63], [-9.94, 0.07, 12.54], [-9.74, 2.35, 12.58], [-1.13, -0.66, 12.64], [-7.64, -3.16, 12.67], [-4.44, -0.79, 14.34], [-4.37, -3.07, 14.46], [-8.78, -6.19, 14.48], [-6.64, 2.34, 14.6], [-3.22, -0.04, 16.27], [-5.55, -3.79, 16.3], [-5.32, 5.48, 16.36], [-5.52, 3.2, 16.4], [-6.64, 0.07, 18.27], [-6.44, 2.35, 18.31], [-4.44, -0.66, 18.37], [-8.72, 3.09, 18.41], [-1.14, -0.79, 20.07], [-7.67, -3.07, 20.19], [-9.87, 0.06, 20.22], [-5.55, -3.91, 20.33], [-6.53, -0.04, 22.0], [-6.63, 2.46, 22.03], [-4.24, -0.77, 22.1], [-4.44, -3.05, 22.13], [-9.96, 0.11, 23.99], [-9.76, 2.36, 24.03], [-1.14, -0.63, 24.09], [-7.66, -3.18, 24.19], [-4.47, -0.83, 25.75], [-4.41, -3.1, 25.95], [-8.77, -6.12, 25.97], [-6.69, 2.34, 26.08], [-3.49, -0.11, 27.88], [-5.59, -3.9, 27.74], [-5.48, 5.4, 27.66], [-5.47, 3.06, 27.93], [-6.86, -4.64, 41.25], [-0.23, 0.05, 41.35], [-11.99, -0.47, 39.02], [-8.33, -4.11, 39.05], [-6.86, -4.63, 36.82], [-0.23, 0.05, 36.82], [-11.96, -0.46, 34.62], [-8.23, -4.13, 34.59], [-6.72, -4.49, 32.27], [-8.85, -6.15, 32.34], [-11.65, -0.31, 30.17], [-8.33, -4.2, 30.05], [-2.45, -1.51, 41.25], [-4.65, -3.07, 41.35], [-7.57, 2.66, 39.02], [-3.91, -0.99, 39.05], [-2.44, -1.51, 36.82], [-4.65, -3.07, 36.82], [-7.56, 2.68, 34.6], [-3.85, -0.99, 34.56], [-2.29, -1.41, 32.36], [-4.49, -2.98, 32.31], [-7.1, 2.93, 30.12], [-4.02, -1.07, 30.3], [-9.8, -3.59, 41.25], [-3.17, 1.09, 41.35], [-1.7, 0.57, 39.02], [-2.43, 3.18, 39.05], [-9.8, -3.59, 36.82], [-3.17, 1.1, 36.82], [-1.62, 0.53, 34.57], [-2.59, 3.13, 34.55], [-9.79, -3.56, 32.54], [-3.29, 1.19, 32.55], [-1.77, 0.82, 30.5], [-2.49, 3.19, 29.6], [-5.38, -0.47, 41.25], [-7.59, -2.03, 41.35], [-6.12, -2.55, 39.02], [-6.85, 0.05, 39.05], [-5.38, -0.47, 36.82], [-7.59, -2.03, 36.82], [-6.04, -2.58, 34.57], [-7.02, 0.03, 34.54], [-5.45, -0.4, 32.47], [-7.7, -1.92, 32.57], [-6.44, -2.09, 30.35], [-6.92, 0.41, 29.48], [-3.9, 3.7, 41.25], [-6.11, 2.14, 41.35], [-4.64, 1.61, 39.02], [-5.36, 4.22, 39.05], [-3.9, 3.7, 36.82], [-6.1, 2.14, 36.82], [-4.74, 1.52, 34.71], [-5.25, 4.17, 34.5], [-3.74, 3.77, 31.96], [-6.03, 2.24, 32.48], [-4.68, 1.54, 30.24], [-5.16, 4.7, 29.9], [-8.32, 0.57, 41.25], [-10.52, -0.99, 41.35], [-9.06, -1.51, 39.02], [-9.78, 1.1, 39.05], [-8.31, 0.57, 36.82], [-10.52, -0.99, 36.82], [-9.15, -1.59, 34.71], [-9.68, 1.06, 34.46], [-8.23, 0.61, 31.83], [-10.4, -0.88, 32.46], [-9.2, -1.77, 30.18], [-9.52, 1.95, 30.0]], "relaxed_positions_A": [[-8.49, -5.97, 7.39], [-8.68, -3.86, 6.71], [-10.97, -0.59, 6.65], [-10.73, -2.85, 7.33], [-7.78, -0.8, 8.62], [-5.5, 3.14, 8.66], [-3.36, -0.04, 8.65], [-3.37, 2.29, 8.85], [-13.15, -0.06, 10.54], [-8.86, -3.8, 10.58], [-10.86, -0.77, 10.64], [-11.06, -3.06, 10.63], [-3.33, 0.07, 12.54], [-3.13, 2.35, 12.58], [-7.75, -0.66, 12.64], [-5.42, 3.09, 12.67], [-11.05, -0.79, 14.34], [-10.98, -3.07, 14.46], [-6.56, 0.06, 14.48], [-8.86, -3.91, 14.6], [-9.84, -0.04, 16.27], [-3.33, 2.46, 16.3], [-7.55, -0.77, 16.36], [-7.75, -3.05, 16.4], [-8.86, -6.18, 18.27], [-8.66, -3.9, 18.31], [-11.05, -0.66, 18.37], [-10.95, -3.16, 18.41], [-7.75, -0.79, 20.07], [-5.45, 3.18, 20.19], [-3.25, 0.06, 20.22], [-3.33, 2.34, 20.33], [-13.14, -0.04, 22.0], [-8.86, -3.79, 22.03], [-10.85, -0.77, 22.1], [-11.05, -3.05, 22.13], [-3.35, 0.05, 24.04], [-3.16, 2.31, 23.98], [-7.78, -0.67, 24.06], [-5.42, 3.11, 24.17], [-11.11, -0.8, 25.67], [-10.94, -3.06, 25.79], [-6.55, 0.1, 25.82], [-8.85, -3.84, 26.19], [-10.29, -0.1, 27.83], [-3.27, 2.44, 27.57], [-7.79, -0.57, 27.61], [-7.61, -2.79, 28.03], [-6.26, 0.28, 7.39], [-6.45, 2.39, 6.71], [-4.36, -0.59, 6.65], [-4.12, -2.85, 7.33], [-1.16, -0.8, 8.62], [-7.73, -3.11, 8.66], [-9.97, -0.04, 8.65], [-9.98, 2.29, 8.85], [-6.54, -0.06, 10.54], [-6.63, 2.45, 10.58], [-4.25, -0.77, 10.64], [-4.45, -3.06, 10.63], [-9.94, 0.07, 12.54], [-9.74, 2.35, 12.58], [-1.13, -0.66, 12.64], [-7.64, -3.16, 12.67], [-4.44, -0.79, 14.34], [-4.37, -3.07, 14.46], [-8.78, -6.19, 14.48], [-6.64, 2.34, 14.6], [-3.22, -0.04, 16.27], [-5.55, -3.79, 16.3], [-5.32, 5.48, 16.36], [-5.52, 3.2, 16.4], [-6.64, 0.07, 18.27], [-6.44, 2.35, 18.31], [-4.44, -0.66, 18.37], [-8.72, 3.09, 18.41], [-1.14, -0.79, 20.07], [-7.67, -3.07, 20.19], [-9.87, 0.06, 20.22], [-5.55, -3.91, 20.33], [-6.53, -0.04, 22.0], [-6.63, 2.46, 22.03], [-4.24, -0.77, 22.1], [-4.44, -3.05, 22.13], [-9.92, 0.12, 23.98], [-9.74, 2.37, 24.04], [-1.16, -0.63, 24.09], [-7.65, -3.18, 24.18], [-4.48, -0.8, 25.81], [-4.4, -3.07, 25.96], [-8.78, -6.11, 25.95], [-6.68, 2.34, 26.09], [-3.4, -0.08, 27.89], [-5.6, -3.86, 27.72], [-5.45, 5.35, 27.63], [-5.48, 2.99, 27.97], [-6.88, -4.65, 41.31], [-0.25, 0.03, 41.4], [-12.01, -0.49, 39.07], [-8.34, -4.13, 39.11], [-6.88, -4.65, 36.87], [-0.25, 0.03, 36.87], [-11.96, -0.49, 34.62], [-8.17, -4.15, 34.59], [-6.72, -4.49, 32.24], [-8.82, -6.14, 32.3], [-11.55, -0.37, 30.18], [-8.3, -4.3, 29.95], [-2.46, -1.53, 41.31], [-4.67, -3.09, 41.4], [-7.59, 2.64, 39.07], [-3.93, -1.01, 39.11], [-2.46, -1.53, 36.87], [-4.67, -3.09, 36.87], [-7.58, 2.68, 34.6], [-3.82, -0.99, 34.58], [-2.27, -1.39, 32.36], [-4.49, -2.96, 32.27], [-7.14, 2.99, 30.12], [-4.01, -0.98, 30.3], [-9.81, -3.61, 41.31], [-3.18, 1.08, 41.4], [-1.72, 0.55, 39.07], [-2.44, 3.16, 39.11], [-9.81, -3.61, 36.87], [-3.18, 1.08, 36.87], [-1.61, 0.54, 34.6], [-2.65, 3.11, 34.57], [-9.8, -3.62, 32.61], [-3.3, 1.19, 32.56], [-1.79, 0.83, 30.49], [-2.52, 3.2, 29.63], [-5.39, -0.49, 41.31], [-7.6, -2.05, 41.4], [-6.14, -2.57, 39.07], [-6.86, 0.04, 39.11], [-5.39, -0.49, 36.87], [-7.6, -2.05, 36.87], [-6.01, -2.55, 34.59], [-7.08, 0.02, 34.53], [-5.45, -0.4, 32.5], [-7.72, -1.93, 32.59], [-6.4, -2.03, 30.37], [-6.94, 0.47, 29.49], [-3.91, 3.68, 41.31], [-6.12, 2.12, 41.4], [-4.65, 1.6, 39.07], [-5.38, 4.2, 39.11], [-3.91, 3.68, 36.87], [-6.12, 2.12, 36.87], [-4.79, 1.47, 34.75], [-5.28, 4.16, 34.54], [-3.74, 3.8, 32.04], [-6.03, 2.24, 32.49], [-4.72, 1.6, 30.27], [-5.12, 4.69, 29.89], [-8.33, 0.55, 41.31], [-10.54, -1.01, 41.4], [-9.07, -1.53, 39.07], [-9.8, 1.08, 39.11], [-8.33, 0.56, 36.87], [-10.54, -1.01, 36.87], [-9.18, -1.63, 34.77], [-9.71, 1.06, 34.47], [-8.24, 0.64, 31.87], [-10.36, -0.9, 32.48], [-9.16, -1.91, 30.24], [-9.56, 1.95, 30.0]], "largest_force_eV_per_A": 0.024}, "notes_on_the_results": {"known_limit": "Against measurements of liquid metals on crystals with a gap, this method's works of separation did worse than predicting no change. They are those of ideal, clean faces, and can be many times the measured ones, above all on diamond, SiC and nitrides. Our DFT code often warns that a k-mesh, which is shifted off Γ, lacks the crystal's symmetry. For 107 bulk crystals with that warning, the HSE06 gaps were within 0.1 eV of VASP's. Its effect on the slabs is untested. ", "warnings": ["r²SCAN all but closes Cu₂SnS₃'s gap, so its edges are less sure.", "The Fermi level has reached r²SCAN's own valence band, whose carriers hold it back, so the barriers are less sure. The edges are read just behind the relaxed atoms."]}, "run_times": ["structure search with the learned potential PET-MAD and D3 (168 atoms): 322 s on 16 vCPUs (AMD EPYC).", "r²SCAN+rVV10 potentials and edges of a bulk crystal in our DFT code (12 atoms): 27 s on 16 vCPUs (Intel Xeon).", "HSE06 band edges of a bulk crystal in our DFT code (12 atoms): 27 s on 16 vCPUs (AMD EPYC).", "r²SCAN+rVV10 relaxation of a slab in our DFT code, 5 runs (72 to 168 atoms): 63 to 1,554 s each on 16 vCPUs (AMD EPYC, Intel Xeon).", "r²SCAN+rVV10 single point of a slab in our DFT code, 2 runs (168 atoms): 270 to 579 s each on 60 vCPUs (AMD EPYC, Intel Xeon).", "r²SCAN+rVV10 single point of a slab in our DFT code, 3 runs (72 to 96 atoms): 90 to 158 s each on 16 vCPUs (AMD EPYC)."]}